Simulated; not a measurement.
{"formula": "Ba2ScO3Br", "space_group": "P4/nmm", "property": "orbital make-up of the electronic states", "method": {"name": "r²SCAN, with Löwdin's projections of the states", "program": "our DFT code", "known_error": "In our tests on 61 crystals, our DFT code and VASP agreed within 0.05 eV on a centre and 1 point on a share nine times in ten, but another choice of orbitals often changes a share by 10 to 60% of itself, and typically moves a centre by 0.1 eV, or by 0.3 for an early metal's d and 0.7 for a metal's p."}, "notes": ["Our DFT code projects the states on free atoms' orbitals, made orthogonal by Löwdin's method, and our own script averages over energy, so counts and shares are approximate.", "A shell's centre is the mean energy of the middle 80% of its filled states, over all its element's atoms, and its marks are the means around their 10% and 90% points. Its count includes its share of the bonds, so a formally empty shell has one too.", "What a shell has below the lowest energy that is counted, as in the 2s bands of N, O and F, is left out, so its count can be short.", "Energies are from the valence-band top, and states are counted down to −12 eV, or −17 for Ba 5p. A shell may have gaps between its marks, so its centre is a mean and needn't be a level. Weight in a distant band can pull a mark far out, and the centre too.", "The shares of the highest filled and the lowest empty state are means over any states that are degenerate with them. Those within 0.3 eV can differ, since a flatter band nearby can outweigh that state.", "The rest of the states lies in shells that aren't named, such as most elements' outer s, or in no orbital, as between the atoms. Most metals' empty p shells aren't projected on, so their neighbours' counts and shares take in part of that weight.", "The empty d shell of Ba is projected on for the shares, and not for the counts.", "The d shells of Ba and Sc are wide enough to take in part of the neighbours' states, so their weight in the filled states can be too high.", "These states are calculated without spin–orbit coupling, which would split Ba 5p and Br 4p.", "The remaining notes are on the crystal's structure and ground state.", "The gap in r²SCAN is typically 20 to 30% too narrow, by our tests."], "structure": {"origin_choice": 2, "cell": {"a": 4.219, "c": 15.51}, "sites": [["Ba", "2c", 0.25, 0.25, 0.0923], ["Ba", "2c", 0.25, 0.25, 0.3342], ["Sc", "2c", 0.25, 0.25, 0.7966], ["O", "2c", 0.25, 0.25, 0.923], ["O", "4f", 0.75, 0.25, 0.2232], ["Br", "2c", 0.25, 0.25, 0.5796]], "relaxed_in": "r²SCAN", "starting_structure": "a guess, made by putting other elements into another crystal's structure, and relaxing or resizing it with learned potentials"}, "values": {"filled_shells": {"Ba 5p": {"electrons_per_atom": 6.0, "centre_eV": -10.77, "lower_mark_eV": -11.1, "upper_mark_eV": -10.1}, "Sc 3d": {"electrons_per_atom": 1.3, "centre_eV": -1.76, "lower_mark_eV": -3.5, "upper_mark_eV": -1.0}, "O 2p": {"electrons_per_atom": 5.2, "centre_eV": -1.29, "lower_mark_eV": -2.3, "upper_mark_eV": -0.4}, "Br 4p": {"electrons_per_atom": 5.7, "centre_eV": -1.91, "lower_mark_eV": -2.8, "upper_mark_eV": -1.1}}, "shares_within_0.3_eV_of_the_valence_band_top_percent": {"O 2p": 90, "Br 4p": 3, "Ba 5d": 3, "Sc 3d": 1, "the rest": 3}, "shares_within_0.3_eV_of_the_conduction_band_bottom_percent": {"Ba 5d": 88, "Sc 3d": 3, "O 2p": 2, "the rest": 7}, "shares_of_the_highest_filled_state_percent": {"O 2p": 95, "Ba 5d": 4, "the rest": 1}, "shares_of_the_lowest_empty_state_percent": {"Ba 5d": 91, "O 2p": 1, "the rest": 8}}, "ground_state": {"method": "r²SCAN", "program": "our DFT code", "energy_above_hull_meV_per_atom": 0, "magnetic_order": "none"}, "notes_on_the_results": {"notes": ["The highest energy at which Ba 5p holds most of the states is −10.42 eV, and the next band begins 7.20 eV above that."]}, "run_times": {"this_property": ["Our DFT code, r²SCAN single point with density of states, 2 runs (14 atoms, 108 k-points, 676-point k-mesh for the density of states): 10 to 16 s each on 16 vCPUs.", "Of these, the runs added for the analysis of the shells (methods run: r²SCAN) used 4.3 vCPU-minutes.", "Of these, the runs added for the analysis of the band edges (methods run: r²SCAN) used 2.7 vCPU-minutes.", "A calculation may also rest on runs that weren't added for it."]}}